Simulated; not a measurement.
{"property": "local vibrational modes of a defect", "host": "polar orthorhombic HfO₂", "formula": "HfO2", "defect": "C on a site of O paired with Si on a site of Hf", "symbol": "C_O–Si_Hf", "charge": "+2", "space_group_of_the_host": "Pca2_1", "series": ["Local modes of C on a site of O paired with another defect, in polar orthorhombic HfO₂", "Local modes of C_O–Si_Hf in polar orthorhombic HfO₂, by charge", "Local modes of C_O–Si_Hf(+2) across hosts"], "method": "Every value is calculated by DFT, and not measured, in the plane-wave PAW program VASP 6.6.1, and is in the meta-GGA r²SCAN unless it's under another method's name. The cell has 144 sites, on the lattice of r²SCAN in our DFT code, with one mean-value k-point, a cutoff of 500 eV and the PAW files C_GW_new, Hf_sv_GW, O_GW_new and Si. Its charge has a uniform background, and its forces no correction for that. Each run began with a rough one in PBEsol, from neutral atoms, whose mismatch in charge can set off a BRMIX warning there. The form and spin that it starts from were the lowest at this charge in HSE06, in a search of many sites, shapes and spins in our DFT code, on an earlier build, in which this charge is stable for some Fermi levels. That leaves out states whose carrier spreads into the host's bands. Such a search misses a lower form in about 4% of cases. r²SCAN relaxed that start, and moved each light atom (C#1 and Si#2) by ±0.02 Å along three axes. The other force constants began as the perfect supercell's in r²SCAN, with guessed springs for new bonds. Those that a local mode needs were then calculated, by further moves along it, until at least 95% of it lay along calculated moves. That analysis is by our own code. To compare methods, r²SCAN, the screened hybrid HSE06 and the GGAs PBEsol and RPBE were each set to relax the defect in a cell of 96 sites with one k-point, and to move it there along the highest of those modes, up to three (only the highest of a degenerate set), allowing for a small change in their shape. All keep that one lattice. Each method's own would change its values. There is no dispersion term, spin–orbit coupling, temperature or zero-point expansion of the lattice.", "lab_check": "For modes of heavier atoms, r²SCAN passed a check against 45 measured lines in semiconductors, with none in an oxide. It found no mode for one. Its harmonic values of the rest were 2.0% off on average and 9% at worst, and its changes between defects in one host were 8% off, with the right sign in 269 of the 270 that were over 3%. HSE06 was about 2% off, and PBEsol and RPBE 3 to 4% too low. Over both H and heavier atoms, 45 isotope shifts were 4.6% off. Most of the measured lines were read in abstracts, reviews and tables, and no mode in a gap of the host's bands was among them.", "known_error": "Most defects' modes in such crystals differ by under 3% between this cell and a smaller one. But among those for which the smaller was given up, as here, they differed by up to 15%, and no cell larger than this one was tried. Harder PAW files at 950 eV changed 115 defects' modes by 0.5% on average and 7% at most. Moving every atom changed three defects' by at most 0.2%. A mode near a band's edge can count as local in one cell and not in another, and one can be missed if it's weakly localised, above all in a gap, or if it lies mostly on a displaced neighbour. Under 1,000 cm⁻¹ HSE06's values, which come from its forces, are now and then rough. ", "definitions": "A local mode here lies outside the perfect crystal's phonon bands (over 1% above their top, or in a gap and 2.5% clear of them), and has at least 30% of its kinetic energy on the light atoms and their neighbours. The defect's other atoms may have modes of their own, which are given apart, and only where they were calculated and lie over 2% above the bands. The point group is that of the atoms within about 3 Å of the defect, to 0.05 Å. Modes that it makes degenerate are given as one, at their mean, since the cell's shape and its k-points can split them, and can lower the point group too. Wavenumbers are harmonic unless they're called anharmonic, and are for each element's commonest isotope. Whether a mode shows in infrared absorption or Raman scattering isn't calculated. A light atom's force constants and own wavenumbers are with every other atom held, along its three principal axes, and aren't lines of a spectrum. Its quartiles are those of the wavenumbers among which its kinetic energy along that axis is shared once all atoms move. Inside the host's bands these are rough, since they rest mostly on the perfect crystal's force constants, and are no sharp lines. A small v is a vacancy.", "notes": ["In the search r²SCAN preferred a somewhat different structure, so in r²SCAN this one may be metastable.", "A smaller cell, of 96 sites, was tried first and given up. A light atom's bond came out 3.6% off the search's."], "structure_in_r²SCAN": {"shape": "One C lies between the sites, with 2 O at 1.46 to 1.56 Å, 1 Si at 1.84 Å and 2 Hf at 2.55 to 2.67 Å. One Si lies 0.69 Å from a 7-fold site of Hf, with 3 O at 1.64 to 1.69 Å and 1 C at 1.84 Å. A 4-fold site of O is empty, 1.28 Å from the C and 2.82 Å from the Si. Those two atoms are 1.84 Å apart.", "point_group": "C1", "atoms_Å": {"C#1": "0.000 0.000 0.000", "Si#2": "-1.443 0.804 0.820", "O#3": "0.842 1.177 -0.196", "O#4": "0.358 -0.746 1.327", "O#5": "-1.933 2.036 -0.145", "O#6": "-2.410 -0.364 1.544", "O#7": "-0.621 1.438 2.153", "Hf#8": "1.296 0.450 -2.150", "Hf#9": "1.745 -1.988 0.382"}, "largest_force_left_eV/Å": 0.009}, "electrons_in_r²SCAN": {"net_spin_μB": 0, "least_gap_within_one_spin_at_the_k_point_eV": 4.0, "energies_of_other_net_spins_above_it_unrelaxed_with_96_sites_and_one_k_point_eV": {"2 μB": 3.91}}, "top_of_the_host's_phonon_bands_in_r²SCAN": "786 cm⁻¹, from the force constants of a perfect cell of 144 sites. Those lack the long-range field of the longest longitudinal optical waves, which may lie higher, or in a gap. Without that field a gap among the optical bands can also close, and a mode in it then isn't listed.", "local_modes": [{"r²SCAN_wavenumber_cm⁻¹": 953, "degeneracy": 1, "lies": "21% above the host's phonon bands", "motion": "It's shared by C#1 and Si#2.", "shares_of_its_kinetic_energy": {"C#1": 0.6, "Si#2": 0.18, "O#3": 0.1, "O#5": 0.07, "O#4": 0.03}, "moves_for_a_longest_of_1": {"C#1": "0.95 -0.13 -0.28", "Si#2": "-0.25 0.26 0.06", "O#3": "-0.26 -0.23 0.00", "O#4": "-0.15 0.05 -0.10", "O#5": "0.12 -0.23 0.14"}, "changes_of_bonds_with_those_moves": {"C#1–O#3": -0.81, "C#1–O#4": -0.19, "C#1–Si#2": 1.26, "C#1–Hf#8": -0.7, "C#1–Hf#9": -0.67, "Si#2–O#5": -0.52}, "isotopes_in_r²SCAN": [{"change": "¹³C in place of ¹²C at C#1", "wavenumber_cm⁻¹": 933, "shift_cm⁻¹": -20.2}, {"change": "³⁰Si in place of ²⁸Si at Si#2", "wavenumber_cm⁻¹": 948, "shift_cm⁻¹": -5.6}], "by_method_with_96_sites_and_one_k_point_cm⁻¹": {"r²SCAN": 962, "HSE06": 988, "PBEsol": 944, "RPBE": 945}, "methods'_range_as_%_of_their_mean": 4.7}, {"r²SCAN_wavenumber_cm⁻¹": 904, "degeneracy": 1, "lies": "15% above the host's phonon bands", "shares_of_its_kinetic_energy": {"O#5": 0.38, "Si#2": 0.35, "O#6": 0.1, "C#1": 0.08}, "moves_for_a_longest_of_1": {"C#1": "0.50 -0.15 -0.05", "Si#2": "-0.05 -0.49 0.53", "O#3": "-0.10 -0.06 -0.02", "O#4": "-0.09 0.04 -0.12", "O#5": "-0.36 0.75 -0.56", "O#6": "0.28 0.34 -0.23", "O#7": "-0.06 -0.01 -0.08"}, "changes_of_bonds_with_those_moves": {"C#1–O#3": -0.28, "C#1–O#4": -0.29, "C#1–Si#2": 0.54, "C#1–Hf#8": -0.27, "C#1–Hf#9": -0.43, "Si#2–O#5": 1.66, "Si#2–O#6": -1.1, "Si#2–O#7": -0.31}, "isotopes_in_r²SCAN": [{"change": "¹³C in place of ¹²C at C#1", "wavenumber_cm⁻¹": 900, "shift_cm⁻¹": -4.5}, {"change": "³⁰Si in place of ²⁸Si at Si#2", "wavenumber_cm⁻¹": 894, "shift_cm⁻¹": -10.5}, {"change": "¹⁸O in place of ¹⁶O at O#5", "wavenumber_cm⁻¹": 886, "shift_cm⁻¹": -18.5}], "by_method_with_96_sites_and_one_k_point_cm⁻¹": {"r²SCAN": 906, "HSE06": 909, "PBEsol": 874, "RPBE": 893}, "methods'_range_as_%_of_their_mean": 3.9}, {"r²SCAN_wavenumber_cm⁻¹": 841, "degeneracy": 1, "lies": "7% above the host's phonon bands", "motion": "It's shared by C#1 and Si#2.", "shares_of_its_kinetic_energy": {"C#1": 0.39, "O#3": 0.24, "Si#2": 0.13, "O#6": 0.06, "O#4": 0.05, "O#7": 0.05}, "moves_for_a_longest_of_1": {"C#1": "-0.18 -0.77 -0.62", "Si#2": "-0.37 -0.03 0.00", "O#3": "0.40 0.52 0.14", "O#4": "0.14 0.08 0.25", "O#5": "0.10 -0.12 0.08", "O#6": "0.22 0.21 -0.14", "O#7": "0.14 0.15 0.22"}, "changes_of_bonds_with_those_moves": {"C#1–O#3": 1.27, "C#1–O#4": 0.4, "C#1–Si#2": 0.75, "C#1–Hf#8": -0.3, "C#1–Hf#9": -0.37, "Si#2–O#5": -0.25, "Si#2–O#6": -0.57, "Si#2–O#7": 0.48}, "isotopes_in_r²SCAN": [{"change": "¹³C in place of ¹²C at C#1", "wavenumber_cm⁻¹": 830, "shift_cm⁻¹": -11.3}, {"change": "³⁰Si in place of ²⁸Si at Si#2", "wavenumber_cm⁻¹": 838, "shift_cm⁻¹": -3.5}, {"change": "¹⁸O in place of ¹⁶O at O#3", "wavenumber_cm⁻¹": 831, "shift_cm⁻¹": -10.6}], "by_method_with_96_sites_and_one_k_point_cm⁻¹": {"r²SCAN": 844, "HSE06": 864, "PBEsol": 831, "RPBE": 834}, "methods'_range_as_%_of_their_mean": 3.9}], "light_atoms_in_r²SCAN": [{"atom": "C#1", "neighbours_Å": {"O#3": 1.46, "O#4": 1.564, "Si#2": 1.844, "Hf#8": 2.55, "Hf#9": 2.672}, "principal_axes": [{"axis": "-0.88 0.28 0.37", "force_constant_eV/Å²": 31.0, "own_wavenumber_cm⁻¹": 838, "quartiles_cm⁻¹": [790, 950, 950]}, {"axis": "0.47 0.63 0.62", "force_constant_eV/Å²": 19.6, "own_wavenumber_cm⁻¹": 667, "quartiles_cm⁻¹": [400, 710, 840]}, {"axis": "0.06 -0.72 0.69", "force_constant_eV/Å²": 9.89, "own_wavenumber_cm⁻¹": 474, "quartiles_cm⁻¹": [320, 460, 590]}]}, {"atom": "Si#2", "neighbours_Å": {"O#5": 1.64, "O#6": 1.68, "O#7": 1.69, "C#1": 1.844}, "principal_axes": [{"axis": "0.09 -0.79 0.60", "force_constant_eV/Å²": 44.6, "own_wavenumber_cm⁻¹": 659, "quartiles_cm⁻¹": [360, 540, 900]}, {"axis": "0.97 -0.07 -0.23", "force_constant_eV/Å²": 33.7, "own_wavenumber_cm⁻¹": 572, "quartiles_cm⁻¹": [310, 440, 790]}, {"axis": "0.22 0.61 0.76", "force_constant_eV/Å²": 27.4, "own_wavenumber_cm⁻¹": 516, "quartiles_cm⁻¹": [260, 390, 720]}]}], "bonds_by_method_with_96_sites_and_one_k_point_Å": {"C#1–O#3": {"r²SCAN": 1.458, "HSE06": 1.451, "PBEsol": 1.449, "RPBE": 1.459}, "mean from Si#2 to O#5, O#6 and O#7": {"r²SCAN": 1.671, "HSE06": 1.67, "PBEsol": 1.687, "RPBE": 1.683}}, "host_crystal": {"primitive_cell_Å": ["0.0000 5.0301 0.0000", "0.0000 0.0000 5.0588", "5.2461 0.0000 0.0000"], "supercell_matrices": {"144 sites": [[-2, 1, -1], [1, -2, -1], [-1, -2, 1]], "96 sites": [[0, 0, 2], [1, 2, 0], [-2, 0, 1]]}}, "run_times": ["r²SCAN relaxation, force constants and local modes, in VASP, in the small cell (96 atoms): 3,915 s on 32 vCPUs (AMD EPYC).", "r²SCAN relaxation, force constants and local modes, in VASP, in the main cell (144 atoms): 8,200 s on 32 vCPUs (AMD EPYC).", "r²SCAN relaxation and displacements, in VASP, in the small cell (96 atoms): 2,818 s on 16 vCPUs (Intel Xeon).", "HSE06 relaxation and displacements, in VASP, in the small cell (96 atoms): 11,412 s on 32 vCPUs (AMD EPYC).", "PBEsol relaxation and displacements, in VASP, in the small cell (96 atoms): 1,186 s on 16 vCPUs (Intel Xeon).", "RPBE relaxation and displacements, in VASP, in the small cell (96 atoms): 1,361 s on 16 vCPUs (AMD EPYC).", "r²SCAN single point at another spin, in VASP, in the small cell (96 atoms): 245 s on 32 vCPUs (AMD EPYC)."]}